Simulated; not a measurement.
{"series": "Adsorption of compounds of Al on TiN(111), with a full layer of O in the places of the next N, and H on one O in three, beyond DFT", "what_changes": "the ligands", "about": "These values are gathered from the members' own records, and the series may have further members that aren't given here. A pair of members is compared in the methods that have both. The methods disagree on it if two put it in opposite orders, each by more than any stated margin, and it's otherwise too close to tell if one is within that margin. Signs are counted likewise. A percentage is null where the mean size is within the margin. Agreement between methods doesn't show that they're right.", "quantities": [{"quantity": "adsorption energy, in eV", "methods_and_checks": ["Plane-wave PAW DFT, with one adsorbate in a periodic slab's cell. A learned potential proposed the poses, r²SCAN+rVV10 relaxed the best, and the other functionals took its lowest structure, which they relaxed again on metals and left as it was elsewhere, so another form may be lower in them. Each value is for the lowest structure found in which the adsorbate stays whole, counted from the clean slab and the free adsorbate, and is negative for binding. A member that reacted in every start, or in effect in its lowest structure, is missing. Reactions weren't searched for and no barrier was calculated, so a member with no remark on a lower product may be only metastable too. Members can also differ in their cell, as each one's coverage shows, and unlike surfaces in their slab's thickness and in how fully they're ended. The methods beyond DFT are single points on r²SCAN+rVV10's structures. The RPA takes the whole slab and PBEsol's orbitals, and rSE adds renormalised single excitations. A CCSD(T)-corrected value is RPA+rSE's on the slab, or failing that r²SCAN+rVV10's, plus CCSD(T)'s difference from it on a capped cluster."], "members": [{"member": "AlCl3", "note": "1.1 per nm²; Al bonded to the surface's O at 1.81 Å, hydrogen-bonded; counted from the monomer, though its vapour can be largely dimers; in r²SCAN+rVV10 its class is unchecked against measurements; in RPA its class is unchecked against measurements", "RPA": -2.27, "r²SCAN+rVV10": -2.54, "rev-vdW-DF2": -2.32, "vdW-DF2": -2.06}, {"member": "AlMe2Cl", "note": "1.1 per nm²; Al bonded to the surface's O at 1.87 Å, hydrogen-bonded; counted from the monomer, though its vapour can be largely dimers; in r²SCAN+rVV10 its class is unchecked against measurements; in RPA its class is unchecked against measurements", "RPA": -1.71, "r²SCAN+rVV10": -1.97, "rev-vdW-DF2": -1.74, "vdW-DF2": -1.49}, {"member": "AlMe3", "note": "1.1 per nm²; Al bonded to the surface's O at 1.91 Å; counted from the monomer, though its vapour can be largely dimers; in r²SCAN+rVV10 its class is unchecked against measurements; in RPA its class is unchecked against measurements", "RPA": -1.43, "r²SCAN+rVV10": -1.7, "rev-vdW-DF2": -1.46, "vdW-DF2": -1.22}], "agreement": {"margin": 0.05, "all methods": {"on_each_member's_sign": {"agree": 3, "disagree": 0}, "on_each_pair's_order": {"agree": 3, "disagree": 0}}, "r²SCAN+rVV10 against RPA": {"on_each_member's_sign": {"agree": 3, "disagree": 0}, "on_each_pair's_order": {"agree": 3, "disagree": 0}, "mean_difference": -0.267, "mean_absolute_difference_as_percent_of_the_mean_size": 14.8, "mean_absolute_difference_in_changes_between_members_as_percent_of_their_mean_size": 1.2}, "rev-vdW-DF2 against RPA": {"on_each_member's_sign": {"agree": 3, "disagree": 0}, "on_each_pair's_order": {"agree": 3, "disagree": 0}, "mean_difference": -0.0367, "mean_absolute_difference_as_percent_of_the_mean_size": 2.0, "mean_absolute_difference_in_changes_between_members_as_percent_of_their_mean_size": 2.4}, "vdW-DF2 against RPA": {"on_each_member's_sign": {"agree": 3, "disagree": 0}, "on_each_pair's_order": {"agree": 3, "disagree": 0}, "mean_difference": 0.213, "mean_absolute_difference_as_percent_of_the_mean_size": 11.8, "mean_absolute_difference_in_changes_between_members_as_percent_of_their_mean_size": 1.2}}}]}